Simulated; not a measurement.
{"formula": "LiRa4Sb3O12", "space_group": "Im-3m", "property": "Bader charges", "method": {"name": "r²SCAN, with Bader's analysis of the density", "program": "our DFT code", "known_error": "In our tests on over 100 crystals, our DFT code's and VASP's mean charges of an element differed by 0.01 e in the median, and by about 0.3 e at most, in perchlorates, where our DFT code's match a calculation with all the electrons."}, "notes": ["Sites are numbered by element in the order of the structure's list, and are given only where an element's atoms differ by 0.05 e or more.", "A Bader charge is not an oxidation state: in a salt it's usually smaller, and in an alloy it also counts how the atoms share the space.", "Our own script averages the atoms' charges, and gives any maximum of the density on a bond between two like atoms of a non-metal or metalloid to those atoms.", "The values leave out spin–orbit coupling.", "The remaining notes are on the crystal's structure and ground state.", "Nearly all the compounds of Ra from which the hull is built are copies of like elements' compounds, so a missing competing phase is likelier than usual.", "The gap in r²SCAN is typically 20 to 30% too narrow, by our tests."], "structure": {"cell": {"a": 8.372}, "sites": [["Li", "2a", 0, 0, 0], ["Ra", "8c", 0.25, 0.25, 0.25], ["Sb", "6b", 0, 0.5, 0.5], ["O", "12d", 0.25, 0, 0.5], ["O", "12e", 0.2724, 0, 0]], "relaxed_in": "r²SCAN", "starting_structure": "a guess, made by putting other elements into another crystal's structure, with its cell estimated from like compounds, by learned potentials and a fit to DFT's volumes"}, "values": {"mean_charges_e": {"Li": 0.93, "Ra": 1.63, "Sb": 2.95, "O": -1.36}, "charges_of_unlike_sites_e": {"O1": -1.39, "O2": -1.33}, "mean_basin_volumes_Å3": {"Li": 3.6, "Ra": 24.4, "Sb": 9.3, "O": 13.7}}, "ground_state": {"method": "r²SCAN", "program": "our DFT code", "energy_above_hull_meV_per_atom": 0, "magnetic_order": "none"}, "run_times": {"this_property": ["Our DFT code, r²SCAN single point with Bader charges (20 atoms, 5×5×5 k-mesh): 28 s on 4 vCPUs (Intel Xeon)."]}}